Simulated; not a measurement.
{"material": "P6₃/mmc NiSb(0001) on C2/m In₂Si₂O₇(110)", "family": "metals on semiconductors and insulators", "design": {"substrate": "In2Si2O7", "film": "NiSb", "fit": 1}, "method": "One abrupt interface between two stoichiometric slabs in vacuum, at 0 K, with the film strained to the substrate. Indices are on the axes of each space group's standard setting. Each crystal was relaxed beforehand in r²SCAN+rVV10 in VASP. The learned potential PET-MAD ranked its faces and endings, and with D3 chose the arrangement, and but for magnetic metals and some other magnets set the film's thinning and inner displacements and each slab's far face, which DFT holds as they are. r²SCAN+rVV10 in our DFT code (PAW, 480 eV, dipole correction) relaxed up to 6 Å on each side of the interface, and the same atoms of each slab alone, for up to three pairs of endings. The values are those of the pair with the highest work of separation less the cost of its two cuts, which is the potential's less what the bare slabs gain in DFT. Band edges are those of the unstrained bulk crystals in HSE06, plus any spin–orbit shift from r²SCAN in VASP, lined up by the atoms' potentials in each slab's middle, and followed to the interface along any field there.", "check_against_measurements": {"summary": "The barriers were compared with published measurements on 249 pairs, whatever face was measured and with a pair's two barriers related by its measured gap, and were 0.45 eV off for electrons and 0.53 for holes (root mean square), with the largest misses on wide gaps. Their differences between two substrates under one metal beat predicting none, though for electrons only narrowly without the gaps of over 5 eV, but those between two metals on one substrate didn't: they were 0.44 eV off against 0.38, though 70% of those measured at 0.2 eV or more had the right sign. The works were compared with those of 62 pairs, mostly from liquid drops on ceramics or glass and then raised by 28% (the median by which the solid metals' calculated surface energies exceed their liquids' measured surface tensions), and were 0.76 J/m² too high on average, most of all on nitrides, SiC and diamond, and their differences were worse than predicting none (1.04 against 0.54 J/m²). The dipole is unchecked. Where two metals' barriers were calculated to differ by 0.65 eV or more, the measured difference was typically a third of that, so a ranking of metals is the calculation's, and may not hold in real contacts. The 25 electron barriers that were calculated at 0.6 eV or less, with 1.5 eV or more for holes, were 0.5 eV too low on average. About a fifth of the library was added after this comparison: most of its magnets, ordered alloys and semimetals, every crystal of over 24 atoms, and those with Pr, Nd or a noble gas. Eleven electron barriers with those metals, seven of them Cr's, were then 0.77 eV off, or 0.43 without Cr on BN, which was 2.2 eV too low. Three more were stopped unfinished.", "properties": {"electron barrier": {"bar": "missed, with an error in a change of substrate of 0.63 eV, against a bar of 0.40 and 1.31 for predicting no change", "least_change_taken_as_resolved": "0.65 eV"}, "hole barrier": {"bar": "missed, with an error in a change of substrate of 0.80 eV, against a bar of 0.40 and 1.71 for predicting no change", "least_change_taken_as_resolved": "0.8 eV"}}, "failed": {"a barrier's change between two metals on one substrate": "an error of 0.44 eV, against a bar of 0.40 and 0.38 for predicting no change", "work of separation": "an error in a change of 1.04 J/m², against a bar of 0.45 and 0.54 for predicting no change"}}, "known_limit": "Against measurements of liquid metals on crystals with a gap, this method's works of separation did worse than predicting no change. They are those of ideal, clean faces, and can be many times the measured ones, above all on diamond, SiC and nitrides.", "warnings": ["Nothing tests how far the two crystals would react in time, or whether this interface could be grown. Other faces, endings or oxygen contents can give very different values."], "substrate": {"formula": "In2Si2O7", "space_group": "C2/m", "lattice_lengths_A": [6.643, 8.621, 4.704], "face": "(110)", "cells_in_the_ending": 1, "outer_planes_before_relaxing": "O₂, In at 0.4 Å, Si at 0.9 Å, O at 1.6 Å", "on_the_relaxed_bare_face": "each element's outermost atom lies at a depth of 0.0 Å for O, 0.7 Å for In and 0.9 Å for Si", "hse06_gap_eV": 4.78, "r2scan_rvv10_gap_without_spin_orbit_coupling_eV": 3.6, "spin_orbit_coupling_included": true, "bare_ionisation_energy_eV": 8.75, "bare_electron_affinity_eV": 3.97}, "film": {"formula": "NiSb", "space_group": "P6_3/mmc", "lattice_lengths_A": [3.915, 3.915, 5.102], "face": "(0001)", "cells_in_the_ending": 1, "outer_planes_before_relaxing": "Ni, Sb at 1.3 Å, Ni at 2.6 Å", "on_the_relaxed_bare_face": "each element's outermost atom lies at a depth of 0.0 Å for Ni and 1.0 Å for Sb", "note": "The lattice lengths are the unstrained crystal's, and the bare levels the strained film's.", "bare_work_function_eV": 4.48}, "fit": "6 cells of NiSb(0001) on 3 of In₂Si₂O₇(110), with [11-20] along [1-1-2], in 76.1 Å² and 192 atoms; the film is strained by +0.0% and −4.4% in the plane and +2.7% along its normal", "values": {"electron_barrier_eV": 0.91, "hole_barrier_eV": 3.87, "work_of_separation_J_per_m2": 1.79, "shortest_distance_across_A": 1.86, "interface_dipole_eV": -0.39}, "standard_errors": {}, "definitions": {"electron_barrier_eV": "The substrate's conduction edge less the Fermi level.", "hole_barrier_eV": "The Fermi level less the substrate's valence edge.", "work_of_separation_J_per_m2": "The energy to part the interface into two relaxed slabs, with the film still strained.", "shortest_distance_across_A": "The shortest distance between an atom of the substrate and one of the film.", "interface_dipole_eV": "How far joining raises the film's levels against the substrate's, from where a common vacuum level puts them."}, "search": ["the learned potential PET-MAD, with D3's dispersion, relaxed 32 placings of 2 pairs of endings, and has a work of separation of 1.94 J/m² for this one", "In₂Si₂O₇ ends, before relaxing and in one cell of its face, in O₂, In at 0.4 Å, Si at 0.9 Å, O at 1.6 Å", "NiSb ends, before relaxing and in one cell of its face, in Ni, Sb at 1.3 Å, Ni at 2.6 Å"], "other_endings": ["in the same DFT with NiSb ending in Sb, Ni at 1.3 Å, Sb at 2.6 Å, which ranks 1.18 J/m² behind: electron barrier 1.25 eV, hole barrier 3.53 eV, dipole −0.40 eV and work of separation 0.59 J/m², with a bare work function of 4.82 eV for NiSb and Sb–O nearest across (its joined cell's furthest atom, of O, moved 0.66 Å)"], "bonding": "shortest distance across 1.86 Å (Ni–O, the film's atom first); contacts within 1.17 times their covalent radii and 0.7 Å of both atoms' shortest: Ni–O 7.9 per nm² at 1.86–2.00 Å, Ni–In 2.6 per nm² at 2.53–2.67 Å, Sb–In 1.3 per nm² at 3.25 Å", "structure": {"cell_A": [[-5.438, 5.392, 0.0], [-8.674, -5.392, 0.0], [0.0, 0.0, 46.08]], "symbols": "O O In Si O O O Si In O O O O In Si O O O Si In O O O O In Si O O O Si In O O O O In Si O O O Si In O O O O In Si O O O Si In O O O O In Si O O O Si In O O O O In Si O O O Si In O O O O In Si O O O Si In O O O O In Si O O O Si In O O O O In Si O O O Si In O O O O In Si O O O Si In O O O O In Si O O O Si In O O Sb Ni Sb Ni Sb Ni Sb Ni Sb Ni Sb Ni Sb Ni Sb Ni Sb Ni Sb Ni Sb Ni Sb Ni Sb Ni Sb Ni Sb Ni Sb Ni Sb Ni Sb Ni Sb Ni Sb Ni Sb Ni Sb Ni Sb Ni Sb Ni Sb Ni Sb Ni Sb Ni Sb Ni Sb Ni Sb Ni", "substrate_atoms": 132, "positions_from_the_learned_potential_A": [[-6.76, 0.38, 6.79], [-9.83, 2.64, 6.57], [-3.0, -1.39, 7.26], [-6.02, 1.64, 7.51], [-7.12, 2.64, 8.26], [-5.06, 1.06, 8.69], [-3.66, -1.13, 9.22], [-9.24, 0.08, 9.87], [-7.64, 2.99, 10.33], [-1.1, -0.57, 10.66], [-8.34, 1.05, 10.83], [-6.22, 2.23, 11.88], [-3.37, -1.48, 11.89], [-6.91, 0.28, 12.32], [-5.3, 3.25, 12.77], [-6.22, 4.39, 13.5], [-9.26, 2.39, 13.91], [-7.59, 0.4, 14.32], [-8.51, 1.54, 15.05], [-1.47, -0.88, 15.5], [-5.0, 0.87, 15.93], [-7.59, 2.55, 15.94], [-5.49, 3.73, 17.06], [-7.34, 0.02, 17.07], [-6.17, 1.77, 17.5], [-3.83, -0.64, 17.95], [-9.46, 0.49, 18.68], [-3.09, -1.5, 19.09], [-6.86, 1.9, 19.5], [-7.78, 3.03, 20.23], [-5.44, 0.62, 20.68], [-8.97, 2.37, 21.11], [-6.86, 4.05, 21.12], [-4.05, -0.12, 22.19], [-6.6, 1.53, 22.28], [-5.41, 3.31, 22.6], [-7.81, 0.92, 23.17], [-8.73, 2.08, 23.86], [-7.05, 0.22, 24.43], [-5.98, 3.71, 24.56], [-1.64, -0.79, 25.35], [-9.46, 2.36, 25.83], [-7.8, 3.57, 26.4], [-5.1, 0.15, 26.23], [-2.06, 0.38, 6.79], [-5.12, 2.64, 6.57], [-12.41, -1.39, 7.26], [-9.99, -3.75, 7.51], [-11.09, -2.75, 8.26], [-9.03, -4.34, 8.69], [-4.39, 4.26, 9.22], [-4.53, 0.08, 9.87], [-11.61, -2.4, 10.33], [-10.51, -0.57, 10.66], [-3.64, 1.05, 10.83], [-10.19, -3.16, 11.88], [-4.11, 3.91, 11.89], [-2.2, 0.28, 12.32], [-9.27, -2.14, 12.77], [-10.19, -1.01, 13.5], [-4.55, 2.39, 13.91], [-2.89, 0.4, 14.32], [-3.81, 1.54, 15.05], [-10.88, -0.88, 15.5], [-8.97, -4.52, 15.93], [-2.89, 2.55, 15.94], [-9.46, -1.66, 17.06], [-2.64, 0.02, 17.07], [-10.14, -3.62, 17.5], [-13.24, -0.64, 17.95], [-4.75, 0.49, 18.68], [-12.49, -1.5, 19.09], [-2.15, 1.9, 19.5], [-3.08, 3.03, 20.23], [-0.73, 0.62, 20.68], [-4.27, 2.37, 21.11], [-10.83, -1.34, 21.12], [-13.42, -0.12, 22.14], [-1.87, 1.46, 22.43], [-9.4, -2.12, 22.66], [-3.19, 0.85, 23.18], [-4.08, 2.01, 23.9], [-2.73, -0.2, 24.34], [-9.84, -1.74, 24.72], [-11.03, -0.82, 25.37], [-4.94, 2.31, 25.86], [-11.91, -1.84, 26.27], [-0.93, 0.43, 26.14], [-11.47, 0.38, 6.79], [-9.09, -2.76, 6.57], [-7.7, -1.39, 7.26], [-10.72, 1.64, 7.51], [-6.39, -2.75, 8.26], [-9.76, 1.06, 8.69], [-8.36, -1.13, 9.22], [-13.94, 0.08, 9.87], [-6.91, -2.4, 10.33], [-5.8, -0.57, 10.66], [-7.61, -4.34, 10.83], [-5.49, -3.16, 11.88], [-8.08, -1.48, 11.89], [-11.61, 0.28, 12.32], [-4.57, -2.14, 12.77], [-5.49, -1.01, 13.5], [-8.52, -3.0, 13.91], [-12.3, 0.4, 14.32], [-7.78, -3.86, 15.05], [-6.17, -0.88, 15.5], [-9.71, 0.87, 15.93], [-6.86, -2.84, 15.94], [-4.75, -1.66, 17.06], [-12.05, 0.02, 17.07], [-10.88, 1.77, 17.5], [-8.54, -0.64, 17.95], [-8.72, -4.9, 18.68], [-7.79, -1.5, 19.09], [-6.12, -3.49, 19.5], [-7.05, -2.36, 20.23], [-10.14, 0.62, 20.68], [-8.24, -3.02, 21.11], [-6.12, -1.34, 21.12], [-8.7, -0.14, 22.32], [-11.26, 1.47, 22.33], [-4.7, -2.1, 22.61], [-12.52, 0.82, 23.11], [-7.95, -3.42, 23.88], [-11.97, -0.26, 24.19], [-5.38, -1.89, 24.61], [-6.19, -0.73, 25.4], [-8.59, -3.07, 25.85], [-7.27, -1.48, 26.35], [-10.44, 0.42, 26.22], [-4.77, 1.98, 39.51], [-4.2, -0.14, 38.21], [-2.54, 1.32, 36.99], [-4.19, -0.16, 35.63], [-4.76, 1.97, 34.36], [-4.19, -0.15, 33.05], [-2.55, 1.31, 31.77], [-4.23, -0.16, 30.46], [-4.8, 1.97, 29.15], [-4.27, -0.14, 27.95], [-9.65, -2.51, 39.51], [-9.08, -4.64, 38.21], [-7.42, -3.17, 36.99], [-9.06, -4.65, 35.63], [-9.64, -2.53, 34.36], [-9.07, -4.65, 33.05], [-7.39, -3.18, 31.75], [-9.08, -4.6, 30.47], [-9.63, -2.48, 29.1], [-9.11, -4.59, 27.94], [-5.85, -1.61, 39.51], [-10.72, 1.65, 38.21], [-9.06, 3.12, 36.99], [-10.71, 1.64, 35.63], [-5.84, -1.63, 34.36], [-10.71, 1.64, 33.05], [-9.07, 3.11, 31.75], [-10.64, 1.57, 30.45], [-5.72, -1.78, 29.08], [-10.59, 1.44, 27.9], [-2.05, -0.72, 39.51], [-6.92, 2.55, 38.21], [-5.26, 4.01, 36.99], [-6.91, 2.54, 35.63], [-2.04, -0.73, 34.36], [-6.91, 2.54, 33.05], [-5.28, 4.03, 31.76], [-6.95, 2.58, 30.45], [-2.08, -0.66, 29.18], [-6.68, 2.75, 27.82], [-12.37, 0.18, 39.51], [-11.8, -1.94, 38.21], [-10.14, -0.48, 36.99], [-11.78, -1.95, 35.63], [-12.36, 0.17, 34.36], [-11.79, -1.95, 33.05], [-10.12, -0.49, 31.77], [-11.81, -1.94, 30.51], [-12.41, 0.22, 29.12], [-11.82, -1.94, 28.13], [-8.57, 1.08, 39.51], [-8.0, -1.04, 38.21], [-6.34, 0.42, 36.99], [-7.99, -1.05, 35.63], [-8.56, 1.07, 34.36], [-7.99, -1.05, 33.05], [-6.35, 0.44, 31.75], [-7.97, -1.06, 30.48], [-8.41, 1.11, 28.99], [-7.84, -1.1, 28.09]], "relaxed_positions_A": [[-6.76, 0.38, 6.79], [-9.83, 2.64, 6.57], [-3.0, -1.39, 7.26], [-6.02, 1.64, 7.51], [-7.12, 2.64, 8.26], [-5.06, 1.06, 8.69], [-3.66, -1.13, 9.22], [-9.24, 0.08, 9.87], [-7.64, 2.99, 10.33], [-1.1, -0.57, 10.66], [-8.34, 1.05, 10.83], [-6.22, 2.23, 11.88], [-3.37, -1.48, 11.89], [-6.91, 0.28, 12.32], [-5.3, 3.25, 12.77], [-6.22, 4.39, 13.5], [-9.26, 2.39, 13.91], [-7.59, 0.4, 14.32], [-8.51, 1.54, 15.05], [-1.47, -0.88, 15.5], [-5.0, 0.87, 15.93], [-7.59, 2.55, 15.94], [-5.49, 3.73, 17.06], [-7.34, 0.02, 17.07], [-6.17, 1.77, 17.5], [-3.83, -0.64, 17.95], [-9.46, 0.49, 18.68], [-3.09, -1.5, 19.09], [-6.86, 1.9, 19.5], [-7.78, 3.03, 20.23], [-5.44, 0.62, 20.68], [-8.97, 2.37, 21.11], [-6.86, 4.05, 21.12], [-4.03, -0.13, 22.15], [-6.61, 1.56, 22.24], [-5.39, 3.31, 22.63], [-7.79, 0.93, 23.16], [-8.72, 2.07, 23.86], [-6.98, 0.24, 24.39], [-5.95, 3.76, 24.57], [-1.65, -0.78, 25.35], [-9.47, 2.36, 25.86], [-7.79, 3.56, 26.4], [-5.08, 0.15, 26.24], [-2.06, 0.38, 6.79], [-5.12, 2.64, 6.57], [-12.41, -1.39, 7.26], [-9.99, -3.75, 7.51], [-11.09, -2.75, 8.26], [-9.03, -4.34, 8.69], [-4.39, 4.26, 9.22], [-4.53, 0.08, 9.87], [-11.61, -2.4, 10.33], [-10.51, -0.57, 10.66], [-3.64, 1.05, 10.83], [-10.19, -3.16, 11.88], [-4.11, 3.91, 11.89], [-2.2, 0.28, 12.32], [-9.27, -2.14, 12.77], [-10.19, -1.01, 13.5], [-4.55, 2.39, 13.91], [-2.89, 0.4, 14.32], [-3.81, 1.54, 15.05], [-10.88, -0.88, 15.5], [-8.97, -4.52, 15.93], [-2.89, 2.55, 15.94], [-9.46, -1.66, 17.06], [-2.64, 0.02, 17.07], [-10.14, -3.62, 17.5], [-13.24, -0.64, 17.95], [-4.75, 0.49, 18.68], [-12.49, -1.5, 19.09], [-2.15, 1.9, 19.5], [-3.08, 3.03, 20.23], [-0.73, 0.62, 20.68], [-4.27, 2.37, 21.11], [-10.83, -1.34, 21.12], [-13.4, -0.13, 22.09], [-1.87, 1.46, 22.41], [-9.38, -2.13, 22.69], [-3.18, 0.84, 23.16], [-4.09, 1.99, 23.88], [-2.74, -0.25, 24.29], [-9.79, -1.77, 24.75], [-11.0, -0.84, 25.35], [-4.95, 2.32, 25.88], [-11.92, -1.84, 26.24], [-1.03, 0.48, 26.14], [-11.47, 0.38, 6.79], [-9.09, -2.76, 6.57], [-7.7, -1.39, 7.26], [-10.72, 1.64, 7.51], [-6.39, -2.75, 8.26], [-9.76, 1.06, 8.69], [-8.36, -1.13, 9.22], [-13.94, 0.08, 9.87], [-6.91, -2.4, 10.33], [-5.8, -0.57, 10.66], [-7.61, -4.34, 10.83], [-5.49, -3.16, 11.88], [-8.08, -1.48, 11.89], [-11.61, 0.28, 12.32], [-4.57, -2.14, 12.77], [-5.49, -1.01, 13.5], [-8.52, -3.0, 13.91], [-12.3, 0.4, 14.32], [-7.78, -3.86, 15.05], [-6.17, -0.88, 15.5], [-9.71, 0.87, 15.93], [-6.86, -2.84, 15.94], [-4.75, -1.66, 17.06], [-12.05, 0.02, 17.07], [-10.88, 1.77, 17.5], [-8.54, -0.64, 17.95], [-8.72, -4.9, 18.68], [-7.79, -1.5, 19.09], [-6.12, -3.49, 19.5], [-7.05, -2.36, 20.23], [-10.14, 0.62, 20.68], [-8.24, -3.02, 21.11], [-6.12, -1.34, 21.12], [-8.69, -0.15, 22.31], [-11.26, 1.48, 22.3], [-4.68, -2.09, 22.64], [-12.49, 0.78, 23.09], [-7.93, -3.47, 23.88], [-11.89, -0.34, 24.09], [-5.39, -1.89, 24.6], [-6.18, -0.71, 25.4], [-8.51, -3.11, 25.89], [-7.29, -1.43, 26.32], [-10.48, 0.43, 26.18], [-4.77, 1.95, 39.53], [-4.19, -0.17, 38.23], [-2.53, 1.29, 37.02], [-4.18, -0.19, 35.65], [-4.75, 1.93, 34.38], [-4.19, -0.18, 33.07], [-2.54, 1.28, 31.77], [-4.23, -0.19, 30.46], [-4.76, 1.93, 29.1], [-4.24, -0.25, 27.94], [-9.64, -2.54, 39.53], [-9.07, -4.67, 38.23], [-7.41, -3.21, 37.02], [-9.06, -4.68, 35.65], [-9.63, -2.56, 34.38], [-9.06, -4.68, 33.07], [-7.38, -3.21, 31.75], [-9.07, -4.64, 30.47], [-9.61, -2.52, 29.17], [-9.1, -4.64, 27.93], [-5.84, -1.64, 39.53], [-10.71, 1.62, 38.23], [-9.05, 3.09, 37.02], [-10.7, 1.61, 35.65], [-5.83, -1.66, 34.38], [-10.71, 1.61, 33.07], [-9.06, 3.08, 31.75], [-10.65, 1.54, 30.46], [-5.75, -1.8, 29.12], [-10.63, 1.43, 27.91], [-2.05, -0.75, 39.53], [-6.91, 2.52, 38.23], [-5.25, 3.98, 37.02], [-6.9, 2.51, 35.65], [-2.04, -0.76, 34.38], [-6.91, 2.51, 33.07], [-5.27, 4.0, 31.74], [-6.92, 2.54, 30.44], [-2.07, -0.7, 29.2], [-6.71, 2.73, 27.84], [-12.36, 0.15, 39.53], [-11.79, -1.97, 38.23], [-10.13, -0.51, 37.02], [-11.78, -1.98, 35.65], [-12.35, 0.14, 34.38], [-11.78, -1.98, 33.07], [-10.12, -0.52, 31.76], [-11.81, -1.98, 30.51], [-12.41, 0.15, 29.13], [-11.72, -1.97, 28.09], [-8.56, 1.05, 39.53], [-7.99, -1.07, 38.23], [-6.33, 0.39, 37.02], [-7.98, -1.08, 35.65], [-8.55, 1.04, 34.38], [-7.99, -1.08, 33.07], [-6.34, 0.41, 31.75], [-7.96, -1.08, 30.49], [-8.43, 1.08, 29.01], [-7.86, -1.12, 28.08]], "largest_force_eV_per_A": 0.035}, "run_times": ["structure search with the learned potential PET-MAD and D3 (192 atoms): 551 s on 16 vCPUs (AMD EPYC).", "r²SCAN+rVV10 potentials and edges of a bulk crystal in our DFT code (11 atoms): 7 s on 16 vCPUs (AMD EPYC).", "HSE06 band edges of a bulk crystal in our DFT code (11 atoms): 8 s on 16 vCPUs (AMD EPYC).", "r²SCAN+rVV10 relaxation of a slab in our DFT code, 5 runs (60 to 192 atoms): 74 to 630 s each on 16 vCPUs (Intel Xeon).", "r²SCAN+rVV10 single point of a slab in our DFT code, 5 runs (60 to 192 atoms): 54 to 746 s each on 16 vCPUs (Intel Xeon)."]}